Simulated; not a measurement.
{"formula": "CsRb2TiF7", "space_group": "P4/mbm", "property": "Bader charges", "method": {"name": "r²SCAN, with Bader's analysis of the density", "program": "our DFT code", "known_error": "In our tests on over 100 crystals, our DFT code's and VASP's mean charges of an element differed by 0.01 e in the median, and by about 0.3 e at most, in perchlorates, where our DFT code's match a calculation with all the electrons."}, "notes": ["Sites are numbered by element in the order of the structure's list, and are given only where an element's atoms differ by 0.05 e or more.", "A Bader charge is not an oxidation state: in a salt it's usually smaller, and in an alloy it also counts how the atoms share the space.", "Our own script averages the atoms' charges, and gives any maximum of the density on a bond between two like atoms of a non-metal or metalloid to those atoms.", "The remaining notes are on the crystal's structure and ground state.", "The gap of a halide in r²SCAN is typically 25 to 35% too narrow, by our tests."], "values": {"mean_charges_e": {"Cs": 0.93, "Rb": 0.91, "Ti": 2.53, "F": -0.76}, "charges_of_unlike_sites_e": {"F1": -0.89, "F2": -0.73, "F3": -0.73}, "mean_basin_volumes_Å3": {"Cs": 34.8, "Rb": 25.1, "Ti": 6.4, "F": 15.7}}, "structure": {"cell": {"a": 8.208, "c": 5.976}, "sites": [["Cs", "2a", 0, 0, 0], ["Rb", "4h", 0.1911, 0.6911, 0.5], ["Ti", "2d", 0, 0.5, 0], ["F", "2b", 0, 0, 0.5], ["F", "4g", 0.1608, 0.6608, 0], ["F", "8k", 0.388, 0.888, 0.2259]], "relaxed_in": "r²SCAN", "starting_structure": "a guess, made by putting other elements into another crystal's structure, and relaxing or resizing it with learned potentials"}, "ground_state": {"method": "r²SCAN", "program": "our DFT code", "energy_above_hull_meV_per_atom": 0, "magnetic_order": "none"}, "run_times": {"this_property": ["Our DFT code, r²SCAN single point with Bader charges (22 atoms, 175 k-points): 6 s on 16 vCPUs (AMD EPYC)."]}}